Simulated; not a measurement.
{"material": "C2/c Nb₂O₅(001) on I4₁/a BaAu₂O₄(110)", "family": "junctions of semiconductors and insulators", "design": {"substrate": "BaAu2O4", "film": "Nb2O5", "fit": 1}, "method": "One abrupt interface between two stoichiometric slabs in vacuum, at 0 K, with the film strained to the substrate. Indices are on the axes of each space group's standard setting. Each crystal was relaxed beforehand in r²SCAN+rVV10 in VASP. The learned potential PET-MAD ranked its faces and endings, and with D3 chose the arrangement, and but for magnetic metals and some other magnets set the film's thinning and inner displacements and each slab's far face, which DFT holds as they are. r²SCAN+rVV10 in our DFT code (PAW, 480 eV, dipole correction) relaxed up to 6 Å on each side of the interface, and the same atoms of each slab alone, for up to three pairs of endings. The values are those of the pair with the highest work of separation less the cost of its two cuts, which is the potential's less what the bare slabs gain in DFT. Band edges are those of the unstrained bulk crystals in HSE06, plus any spin–orbit shift from r²SCAN in VASP, lined up by the atoms' potentials in each slab's middle, and followed to the interface along any field there.", "check_against_measurements": {"summary": "The valence offsets were compared with published measurements on 103 pairs, whatever face was measured, and the conduction offsets on 40, many of them derived from measured gaps. They were 0.91 and 0.93 eV off (root mean square). Half of the valence offsets were within 0.38 eV, but 19 missed by over 1 eV, and the worst by 3.9 eV. Sorted afterwards, those with a face that is said to be made neutral by a partly filled plane, or with a warning of a field, did no better than predicting no change, and those with a gap of over 6 eV were about 1.2 eV off. The work and the dipole are unchecked. About a fifth of the library was added after this comparison: most of its magnets, ordered alloys and semimetals, every crystal of over 24 atoms, and those with Pr, Nd or a noble gas.", "properties": {"valence offset": {"bar": "missed, with a mean error in a change of 0.92 eV, against a bar of 0.35 and 1.76 for predicting no change", "least_change_taken_as_resolved": "0.95 eV"}, "conduction offset": {"bar": "missed, with a mean error in a change of 0.70 eV, against a bar of 0.35 and 1.42 for predicting no change", "least_change_taken_as_resolved": "0.95 eV"}}}, "known_limit": "Our DFT code often warns that a k-mesh, which is shifted off Γ, lacks the crystal's symmetry. For 107 bulk crystals with that warning, the HSE06 gaps were within 0.1 eV of VASP's. Its effect on the slabs is untested.", "warnings": ["Nothing tests how far the two crystals would react in time, or whether this interface could be grown. Other faces, endings or oxygen contents can give very different values."], "caution": "Some of these results are doubtful; see the notes after them.", "substrate": {"formula": "BaAu2O4", "space_group": "I4_1/a", "lattice_lengths_A": [6.426, 6.426, 10.284], "face": "(110)", "cells_in_the_ending": 1, "outer_planes_before_relaxing": "Au, O₂ at 0.7 Å, Ba at 1.1 Å, O₂ at 1.6 Å (the cut goes through a plane of Au₂, and leaves it partly filled, with Au)", "on_the_relaxed_bare_face": "each element's outermost atom lies at a depth of 0.0 Å for O, 0.4 Å for Au and 1.2 Å for Ba", "hse06_gap_eV": 3.01, "r2scan_rvv10_gap_without_spin_orbit_coupling_eV": 1.83, "spin_orbit_coupling_included": true, "bare_ionisation_energy_eV": 6.94, "bare_electron_affinity_eV": 3.93}, "film": {"formula": "Nb2O5", "space_group": "C2/c", "lattice_lengths_A": [12.77, 4.868, 5.545], "face": "(001)", "cells_in_the_ending": 1, "outer_planes_before_relaxing": "O, O at 0.9 Å, Nb₂O at 1.5 Å, O at 2.2 Å", "on_the_relaxed_bare_face": "each element's outermost atom lies at a depth of 0.0 Å for O and 1.4 Å for Nb", "note": "The lattice lengths are the unstrained crystal's, and the bare levels the strained film's.", "hse06_gap_eV": 4.11, "r2scan_rvv10_gap_without_spin_orbit_coupling_eV": 3.09, "spin_orbit_coupling_included": true, "bare_ionisation_energy_eV": 8.91, "bare_electron_affinity_eV": 4.8}, "fit": "3 cells of Nb₂O₅(001) on 2 of BaAu₂O₄(110), with [1-10] along [1-11], in 93.5 Å² and 259 atoms; the film is strained by +0.5% and −0.2% in the plane and +0.1% along its normal", "values": {"valence_offset_eV": -1.23, "conduction_offset_eV": -0.13, "work_of_separation_J_per_m2": 0.56, "shortest_distance_across_A": 1.76, "interface_dipole_eV": 0.75, "alignment": "between types I and II, as the two conduction edges are nearly level"}, "standard_errors": {}, "definitions": {"valence_offset_eV": "The film's valence edge less the substrate's.", "conduction_offset_eV": "The film's conduction edge less the substrate's.", "work_of_separation_J_per_m2": "The energy to part the interface into two relaxed slabs, with the film still strained.", "shortest_distance_across_A": "The shortest distance between an atom of the substrate and one of the film.", "interface_dipole_eV": "How far joining raises the film's levels against the substrate's, from where a common vacuum level puts them."}, "search": ["the learned potential PET-MAD, with D3's dispersion, relaxed 32 placings, and has a work of separation of 0.62 J/m² for this one", "BaAu₂O₄ ends, before relaxing and in one cell of its face, in Au, O₂ at 0.7 Å, Ba at 1.1 Å, O₂ at 1.6 Å (the cut goes through a plane of Au₂, and leaves it partly filled, with Au)", "Nb₂O₅ ends, before relaxing and in one cell of its face, in O, O at 0.9 Å, Nb₂O at 1.5 Å, O at 2.2 Å"], "other_endings": [], "bonding": "shortest distance across 1.76 Å (Nb–O, the film's atom first); contacts within 1.17 times their covalent radii and 0.7 Å of both atoms' shortest: Nb–O 1.1 per nm² at 1.76 Å, O–Au 2.1 per nm² at 2.07–2.09 Å, O–Ba 5.4 per nm² at 2.75–3.24 Å", "structure": {"cell_A": [[6.862, 0.0, 0.0], [-1.689, 13.619, 0.0], [0.0, 0.0, 51.2]], "symbols": "Au O O Ba O O Au Au O O Ba O O Au Au O O Ba O O Au Au O O Ba O O Au Au O O Ba O O Au Au O O Ba O O Au Au O O Ba O O Au Au O O Ba O O Au Au O O Ba O O Au Au O O Ba O O Au Au O O Ba O O Au Au O O Ba O O Au Au O O Ba O O Au Au O O Ba O O Au Au O O Ba O O Au Au O O Ba O O Au O O Nb O Nb O O O O Nb O Nb O O O O Nb O Nb O O O O Nb O Nb O O O O Nb O Nb O O O O Nb O Nb O O O O Nb O Nb O O O O Nb O Nb O O O O Nb O Nb O O O O Nb O Nb O O O O Nb O Nb O O O O Nb O Nb O O O O Nb O Nb O O O O Nb O Nb O O O O Nb O Nb O O O O Nb O Nb O O O O Nb O Nb O O O O Nb O Nb O O O O Nb O Nb O O O O Nb O Nb O O O O Nb O Nb O O", "substrate_atoms": 112, "positions_from_the_learned_potential_A": [[3.12, 5.54, 6.65], [4.77, 0.61, 6.75], [3.66, 3.67, 6.88], [6.11, 3.21, 7.28], [5.95, 5.92, 7.93], [1.51, 4.97, 7.75], [3.46, 13.6, 8.65], [-0.03, 13.52, 8.5], [0.83, 1.65, 9.06], [3.37, 0.7, 9.28], [2.93, 3.36, 9.53], [5.73, 3.3, 10.0], [4.4, 5.72, 10.36], [6.64, 1.68, 10.77], [6.22, 5.07, 10.82], [1.19, 4.46, 11.35], [0.71, 0.07, 11.55], [3.43, 0.0, 11.92], [3.01, 2.68, 12.3], [5.55, 1.67, 12.47], [1.29, 3.4, 13.06], [4.72, 3.4, 13.06], [3.9, 5.14, 13.64], [-0.42, 4.13, 13.81], [0.0, 0.0, 14.19], [1.86, 6.72, 14.58], [1.4, 2.31, 14.74], [2.8, 5.11, 15.33], [3.22, 1.7, 15.33], [5.04, 1.1, 15.92], [3.73, 3.5, 16.08], [-0.42, 3.4, 16.46], [6.02, 6.08, 16.85], [1.7, 5.08, 17.01], [5.15, -0.0, 17.6], [1.72, 0.0, 17.6], [0.89, 1.73, 18.19], [3.43, 0.73, 18.35], [3.01, 3.41, 18.78], [5.73, 3.32, 19.09], [4.38, 5.73, 19.27], [6.64, 1.7, 19.87], [6.2, 5.12, 19.85], [1.17, 4.54, 20.41], [0.67, 0.09, 20.66], [3.41, 0.0, 21.16], [2.98, 2.68, 21.37], [5.56, 1.69, 21.53], [1.26, 3.45, 22.07], [4.71, 3.45, 22.03], [3.87, 5.17, 22.39], [-0.45, 4.2, 22.72], [4.8, 13.45, 23.34], [1.03, 5.83, 24.99], [1.24, 2.2, 23.6], [2.93, 1.9, 24.56], [2.27, 12.35, 6.65], [3.92, 7.42, 6.75], [2.82, 10.48, 6.88], [5.27, 10.02, 7.28], [5.1, 12.73, 7.93], [0.67, 11.78, 7.75], [4.3, 6.79, 8.65], [0.81, 6.71, 8.5], [-0.01, 8.46, 9.06], [2.52, 7.51, 9.28], [2.08, 10.17, 9.53], [4.88, 10.11, 10.0], [3.56, 12.53, 10.36], [5.8, 8.49, 10.77], [5.38, 11.88, 10.82], [0.35, 11.27, 11.35], [-0.13, 6.88, 11.55], [2.59, 6.81, 11.92], [2.16, 9.49, 12.3], [4.71, 8.48, 12.47], [0.45, 10.21, 13.06], [3.88, 10.21, 13.06], [3.05, 11.95, 13.64], [-1.26, 10.94, 13.81], [-0.84, 6.81, 14.19], [1.02, 13.53, 14.58], [0.56, 9.12, 14.74], [1.95, 11.92, 15.33], [2.38, 8.51, 15.33], [4.2, 7.91, 15.92], [2.89, 10.31, 16.08], [-1.27, 10.21, 16.46], [5.17, 12.89, 16.85], [0.85, 11.89, 17.01], [4.3, 6.81, 17.6], [0.87, 6.81, 17.6], [0.04, 8.54, 18.19], [2.59, 7.54, 18.35], [2.18, 10.23, 18.75], [4.91, 10.13, 19.11], [3.56, 12.54, 19.28], [5.8, 8.49, 19.89], [-1.47, 11.94, 19.85], [0.36, 11.39, 20.39], [-0.18, 6.88, 20.65], [2.5, 6.83, 21.12], [2.21, 9.48, 21.31], [4.73, 8.42, 21.55], [0.48, 10.19, 22.01], [3.91, 10.19, 22.08], [3.01, 11.85, 22.54], [-1.22, 10.98, 22.69], [5.7, 6.64, 23.55], [4.06, 0.72, 23.69], [0.56, 8.77, 23.35], [2.03, 8.56, 24.61], [5.96, 6.4, 44.55], [6.16, 3.77, 43.6], [5.41, 5.61, 43.16], [1.72, 1.32, 43.4], [0.17, 2.31, 42.81], [5.69, 1.14, 42.26], [0.17, 11.73, 41.85], [0.72, 3.07, 41.31], [5.37, 4.58, 40.9], [0.44, 12.63, 40.29], [0.7, 0.27, 40.32], [0.47, 4.83, 40.23], [5.24, 2.07, 39.6], [2.68, 2.36, 39.08], [0.15, 3.92, 38.72], [1.03, 13.29, 38.21], [2.28, 1.46, 37.56], [0.37, 1.46, 37.58], [5.79, 2.73, 37.57], [6.04, 6.2, 36.91], [2.18, 3.15, 36.41], [6.16, 3.63, 36.04], [2.3, 0.58, 35.54], [-0.87, 13.13, 34.89], [6.23, 0.77, 34.88], [6.05, 5.31, 34.89], [0.48, 11.65, 34.24], [1.32, 2.85, 33.73], [5.66, 4.43, 33.37], [1.36, 0.18, 32.85], [0.93, 1.98, 32.21], [5.88, 1.97, 32.22], [4.44, 3.24, 32.21], [2.96, 2.17, 31.55], [0.85, 3.63, 30.97], [4.83, 4.17, 30.73], [0.92, 1.11, 30.21], [1.31, 4.55, 29.48], [-0.18, 5.8, 29.47], [2.95, 1.33, 29.56], [2.64, 3.06, 28.91], [0.21, 3.44, 28.05], [2.48, 0.46, 27.96], [6.7, 0.77, 27.73], [0.09, 2.31, 26.68], [5.17, 2.71, 26.22], [-0.43, 12.9, 26.96], [1.94, 2.97, 26.03], [0.97, 0.54, 25.65], [0.82, 10.94, 44.55], [1.02, 8.31, 43.6], [0.27, 10.15, 43.16], [3.45, 5.86, 43.4], [1.9, 6.85, 42.81], [0.55, 5.68, 42.26], [3.58, 2.65, 41.85], [2.45, 7.61, 41.31], [0.24, 9.12, 40.9], [3.85, 3.55, 40.29], [2.43, 4.81, 40.32], [2.2, 9.37, 40.23], [0.1, 6.61, 39.6], [4.4, 6.9, 39.08], [1.87, 8.46, 38.72], [4.44, 4.21, 38.21], [4.01, 6.0, 37.56], [2.1, 6.0, 37.58], [0.66, 7.27, 37.57], [0.9, 10.74, 36.91], [3.9, 7.69, 36.41], [1.02, 8.17, 36.04], [4.02, 5.12, 35.54], [2.54, 4.05, 34.89], [1.1, 5.31, 34.88], [0.91, 9.85, 34.89], [3.89, 2.57, 34.24], [3.05, 7.39, 33.73], [0.52, 8.97, 33.37], [3.09, 4.72, 32.85], [2.65, 6.52, 32.21], [0.75, 6.51, 32.22], [-0.7, 7.78, 32.21], [4.68, 6.71, 31.55], [2.53, 8.14, 31.04], [-0.37, 8.64, 30.64], [2.73, 5.6, 30.17], [2.57, 8.93, 29.39], [1.32, 10.38, 29.49], [4.8, 5.91, 29.56], [4.25, 7.57, 28.82], [1.55, 7.88, 28.35], [4.59, 4.84, 28.05], [2.05, 5.23, 27.49], [1.33, 6.68, 26.51], [-0.58, 7.18, 26.64], [3.59, 4.01, 26.63], [3.1, 7.61, 26.11], [3.95, 5.06, 25.33], [4.23, 1.86, 44.55], [2.75, 12.85, 43.6], [3.68, 1.07, 43.16], [5.17, 10.4, 43.4], [3.62, 11.39, 42.81], [2.28, 10.22, 42.26], [5.3, 7.19, 41.85], [4.17, 12.15, 41.31], [3.65, 0.04, 40.9], [5.58, 8.09, 40.29], [4.15, 9.35, 40.32], [5.61, 0.29, 40.23], [1.83, 11.15, 39.6], [-0.74, 11.44, 39.08], [3.6, 13.0, 38.72], [-0.7, 8.75, 38.21], [-1.13, 10.54, 37.56], [3.82, 10.54, 37.58], [2.38, 11.81, 37.57], [4.31, 1.66, 36.91], [-1.23, 12.23, 36.41], [2.74, 12.71, 36.04], [-1.11, 9.66, 35.54], [4.26, 8.59, 34.89], [2.82, 9.85, 34.88], [4.32, 0.77, 34.89], [5.62, 7.11, 34.24], [4.77, 11.93, 33.73], [2.24, 13.51, 33.37], [4.81, 9.26, 32.85], [4.38, 11.06, 32.21], [2.47, 11.05, 32.22], [1.03, 12.32, 32.21], [-0.45, 11.25, 31.55], [4.26, 12.78, 31.15], [1.35, 13.24, 30.69], [4.39, 10.2, 30.19], [6.25, 0.11, 29.65], [4.84, 1.39, 29.56], [-0.65, 10.33, 29.57], [-1.01, 12.24, 28.81], [3.17, 12.54, 28.55], [-0.89, 9.66, 27.88], [3.34, 9.84, 27.55], [3.01, 11.6, 27.06], [1.15, 11.92, 26.45], [4.86, 8.45, 26.74], [4.62, 12.08, 26.23], [5.04, 9.18, 25.18]], "relaxed_positions_A": [[3.12, 5.54, 6.65], [4.77, 0.61, 6.75], [3.66, 3.67, 6.88], [6.11, 3.21, 7.28], [5.95, 5.92, 7.93], [1.51, 4.97, 7.75], [3.46, 13.6, 8.65], [-0.03, 13.52, 8.5], [0.83, 1.65, 9.06], [3.37, 0.7, 9.28], [2.93, 3.36, 9.53], [5.73, 3.3, 10.0], [4.4, 5.72, 10.36], [6.64, 1.68, 10.77], [6.22, 5.07, 10.82], [1.19, 4.46, 11.35], [0.71, 0.07, 11.55], [3.43, 0.0, 11.92], [3.01, 2.68, 12.3], [5.55, 1.67, 12.47], [1.29, 3.4, 13.06], [4.72, 3.4, 13.06], [3.9, 5.14, 13.64], [-0.42, 4.13, 13.81], [0.0, 0.0, 14.19], [1.86, 6.72, 14.58], [1.4, 2.31, 14.74], [2.8, 5.11, 15.33], [3.22, 1.7, 15.33], [5.04, 1.1, 15.92], [3.73, 3.5, 16.08], [-0.42, 3.4, 16.46], [6.02, 6.08, 16.85], [1.7, 5.08, 17.01], [5.15, 0.0, 17.6], [1.72, 0.0, 17.6], [0.89, 1.73, 18.19], [3.43, 0.73, 18.35], [3.02, 3.42, 18.72], [5.74, 3.33, 19.09], [4.4, 5.73, 19.27], [6.65, 1.71, 19.86], [6.22, 5.13, 19.87], [1.18, 4.55, 20.45], [0.67, 0.1, 20.65], [3.4, 0.03, 21.12], [3.03, 2.74, 21.32], [5.57, 1.7, 21.51], [1.31, 3.4, 22.07], [4.75, 3.45, 22.05], [3.93, 5.17, 22.4], [-0.4, 4.09, 22.82], [4.82, 13.49, 23.3], [1.03, 5.85, 25.02], [1.4, 2.04, 23.5], [3.02, 1.94, 24.63], [2.27, 12.35, 6.65], [3.92, 7.42, 6.75], [2.82, 10.48, 6.88], [5.27, 10.02, 7.28], [5.1, 12.73, 7.93], [0.67, 11.78, 7.75], [4.3, 6.79, 8.65], [0.81, 6.71, 8.5], [-0.01, 8.46, 9.06], [2.52, 7.51, 9.28], [2.08, 10.17, 9.53], [4.88, 10.11, 10.0], [3.56, 12.53, 10.36], [5.8, 8.49, 10.77], [5.38, 11.88, 10.82], [0.35, 11.27, 11.35], [-0.13, 6.88, 11.55], [2.59, 6.81, 11.92], [2.16, 9.49, 12.3], [4.71, 8.48, 12.47], [0.45, 10.21, 13.06], [3.88, 10.21, 13.06], [3.05, 11.95, 13.64], [-1.26, 10.94, 13.81], [-0.84, 6.81, 14.19], [1.02, 13.53, 14.58], [0.56, 9.12, 14.74], [1.95, 11.92, 15.33], [2.38, 8.51, 15.33], [4.2, 7.91, 15.92], [2.89, 10.31, 16.08], [-1.27, 10.21, 16.46], [5.17, 12.89, 16.85], [0.85, 11.89, 17.01], [4.3, 6.81, 17.6], [0.87, 6.81, 17.6], [0.04, 8.54, 18.19], [2.59, 7.54, 18.35], [2.18, 10.24, 18.72], [4.91, 10.13, 19.11], [3.57, 12.54, 19.28], [5.81, 8.49, 19.88], [-1.47, 11.94, 19.85], [0.36, 11.4, 20.42], [-0.17, 6.89, 20.67], [2.54, 6.82, 21.05], [2.19, 9.49, 21.31], [4.71, 8.44, 21.55], [0.45, 10.19, 22.01], [3.9, 10.2, 22.07], [3.01, 11.84, 22.52], [-1.24, 10.94, 22.71], [5.74, 6.64, 23.56], [4.09, 0.76, 23.64], [0.54, 8.81, 23.37], [2.0, 8.55, 24.62], [5.94, 6.38, 44.53], [6.14, 3.76, 43.58], [5.39, 5.6, 43.14], [1.71, 1.31, 43.38], [0.16, 2.3, 42.79], [5.67, 1.13, 42.24], [0.15, 11.72, 41.83], [0.71, 3.06, 41.29], [5.36, 4.57, 40.88], [0.43, 12.62, 40.27], [0.69, 0.25, 40.3], [0.46, 4.82, 40.21], [5.22, 2.06, 39.58], [2.66, 2.34, 39.06], [0.13, 3.91, 38.7], [1.01, 13.27, 38.19], [2.27, 1.45, 37.54], [0.36, 1.45, 37.56], [5.78, 2.72, 37.55], [6.02, 6.19, 36.89], [2.16, 3.14, 36.39], [6.14, 3.62, 36.02], [2.28, 0.56, 35.52], [-0.89, 13.11, 34.87], [6.22, 0.75, 34.86], [6.03, 5.3, 34.87], [0.46, 11.64, 34.22], [1.31, 2.84, 33.71], [5.64, 4.42, 33.35], [1.35, 0.17, 32.83], [0.91, 1.96, 32.19], [5.87, 1.96, 32.2], [4.43, 3.23, 32.19], [2.95, 2.16, 31.53], [0.83, 3.62, 30.95], [4.82, 4.16, 30.71], [0.91, 1.09, 30.19], [1.28, 4.54, 29.47], [-0.2, 5.81, 29.45], [2.93, 1.31, 29.53], [2.6, 3.05, 28.9], [0.14, 3.43, 28.05], [2.46, 0.45, 27.95], [6.7, 0.75, 27.71], [0.04, 2.31, 26.67], [5.09, 2.65, 26.18], [-0.46, 12.89, 26.91], [1.87, 3.0, 26.02], [0.96, 0.55, 25.62], [0.81, 10.92, 44.53], [1.01, 8.3, 43.58], [0.25, 10.14, 43.14], [3.43, 5.85, 43.38], [1.88, 6.84, 42.79], [0.54, 5.67, 42.24], [3.56, 2.64, 41.83], [2.43, 7.6, 41.29], [0.22, 9.11, 40.88], [3.84, 3.54, 40.27], [2.41, 4.79, 40.3], [2.18, 9.36, 40.21], [0.09, 6.59, 39.58], [4.38, 6.88, 39.06], [1.86, 8.45, 38.7], [4.43, 4.19, 38.19], [3.99, 5.99, 37.54], [2.08, 5.99, 37.56], [0.64, 7.26, 37.55], [0.89, 10.73, 36.89], [3.89, 7.67, 36.39], [1.0, 8.16, 36.02], [4.01, 5.1, 35.52], [2.53, 4.03, 34.87], [1.08, 5.29, 34.86], [0.9, 9.84, 34.87], [3.88, 2.56, 34.22], [3.03, 7.38, 33.71], [0.51, 8.96, 33.35], [3.07, 4.71, 32.83], [2.64, 6.5, 32.19], [0.73, 6.5, 32.2], [-0.71, 7.77, 32.19], [4.67, 6.7, 31.53], [2.52, 8.14, 31.03], [-0.38, 8.64, 30.63], [2.7, 5.59, 30.16], [2.58, 8.95, 29.39], [1.32, 10.4, 29.48], [4.77, 5.89, 29.54], [4.24, 7.56, 28.82], [1.57, 7.89, 28.34], [4.55, 4.81, 28.05], [2.02, 5.21, 27.52], [1.32, 6.69, 26.54], [-0.6, 7.15, 26.67], [3.53, 4.0, 26.62], [3.09, 7.61, 26.1], [3.92, 5.07, 25.34], [4.22, 1.84, 44.53], [2.73, 12.84, 43.58], [3.67, 1.06, 43.14], [5.16, 10.39, 43.38], [3.61, 11.38, 42.79], [2.26, 10.21, 42.24], [5.29, 7.18, 41.83], [4.16, 12.13, 41.29], [3.63, 0.03, 40.88], [5.56, 8.08, 40.27], [4.14, 9.33, 40.3], [5.6, 0.28, 40.21], [1.81, 11.13, 39.58], [-0.75, 11.42, 39.06], [3.58, 12.99, 38.7], [-0.71, 8.73, 38.19], [-1.15, 10.53, 37.54], [3.81, 10.53, 37.56], [2.37, 11.8, 37.55], [4.3, 1.65, 36.89], [-1.25, 12.21, 36.39], [2.73, 12.7, 36.02], [-1.13, 9.64, 35.52], [4.25, 8.57, 34.87], [2.81, 9.83, 34.86], [4.31, 0.76, 34.87], [5.6, 7.1, 34.22], [4.76, 11.92, 33.71], [2.23, 13.5, 33.35], [4.8, 9.25, 32.83], [4.36, 11.04, 32.19], [2.45, 11.04, 32.2], [1.01, 12.31, 32.19], [-0.47, 11.24, 31.53], [4.25, 12.76, 31.11], [1.35, 13.23, 30.67], [4.37, 10.18, 30.17], [6.23, 0.1, 29.63], [4.83, 1.39, 29.55], [-0.65, 10.35, 29.54], [-1.02, 12.23, 28.8], [3.17, 12.55, 28.52], [-0.89, 9.65, 27.87], [3.34, 9.85, 27.54], [3.0, 11.6, 27.03], [1.13, 11.92, 26.43], [4.85, 8.44, 26.73], [4.61, 12.07, 26.21], [5.06, 9.15, 25.17]], "largest_force_eV_per_A": 0.051}, "notes_on_the_results": {"warnings": ["Alone, the slab of BaAu₂O₄ has states deep in its gap, as a face that isn't fully reconstructed does. Its bare levels, the dipole and the work may therefore be far from a real surface's, and so may the line-up where the crystals hardly bond.", "The joined cell has next to no gap in r²SCAN, so the offsets depend on how the states there are filled.", "The joined cell has rearranged, moving an atom of O in BaAu₂O₄ by 1.8 Å, and another search could end elsewhere.", "The crystals have begun to react or mix, and the values include that. These atoms have lost at least half of their shortest bonds to their own crystal, and are bonded to the other: 1 O of BaAu₂O₄ (from Au to Nb) and 1 Au of BaAu₂O₄ (from O to O).", "Alone, the slab of BaAu₂O₄ has rearranged, moving an atom of O by 2.0 Å. Its bare levels are that slab's, and the work is measured against it."]}, "run_times": ["structure search with the learned potential PET-MAD and D3 (259 atoms): 688 s on 16 vCPUs (AMD EPYC).", "r²SCAN+rVV10 potentials and edges of a bulk crystal in our DFT code, 2 runs (14 atoms): 7 to 8 s each on 16 vCPUs (AMD EPYC, Intel Xeon).", "HSE06 band edges of a bulk crystal in our DFT code, 2 runs (14 atoms): 18 to 19 s each on 16 vCPUs (Intel Xeon).", "r²SCAN+rVV10 relaxation of a slab in our DFT code, 3 runs (112 to 259 atoms): 407 to 1,391 s each on 16 vCPUs (Intel Xeon).", "r²SCAN+rVV10 single point of a slab in our DFT code, 3 runs (112 to 259 atoms): 57 to 467 s each on 16 vCPUs (Intel Xeon)."]}